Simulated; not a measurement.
{"property": "local vibrational modes of a defect", "host": "α-quartz SiO₂", "formula": "SiO2", "defect": "Al on a site of Si paired with C on a site of Si", "symbol": "Al_Si–C_Si", "charge": "0", "space_group_of_the_host": "P3_221", "series": ["Local modes of C on a site of Si paired with another defect, in α-quartz SiO₂", "Local modes of Al_Si–C_Si in α-quartz SiO₂, by charge", "Local modes of Al_Si–C_Si(0) across hosts"], "method": "Every value is calculated by DFT, and not measured, in the plane-wave PAW program VASP 6.6.1, and is in the meta-GGA r²SCAN unless it's under another method's name. The cell has 72 sites, on the lattice of r²SCAN in our DFT code, with one mean-value k-point, a cutoff of 500 eV and the PAW files Al, C_GW_new, O_GW_new and Si. Each run began with a rough one in PBEsol. The form and spin that it starts from were the lowest at this charge in HSE06, in a search of many sites, shapes and spins in our DFT code, on an earlier build, in which this charge is stable for some Fermi levels. That leaves out states whose carrier spreads into the host's bands. Such a search misses a lower form in about 4% of cases. r²SCAN relaxed that start, and moved the light atom (C#1) by ±0.02 Å along three axes. The other force constants began as the perfect supercell's in r²SCAN, with guessed springs for new bonds. Those that a local mode needs were then calculated, by further moves along it, until at least 95% of it lay along calculated moves. That analysis is by our own code. To compare methods, the screened hybrid HSE06 and the GGAs PBEsol and RPBE were each set to relax the defect in that cell, and to move it there along the highest of those modes, up to three (only the highest of a degenerate set), allowing for a small change in their shape. All keep that one lattice. Each method's own would change its values. There is no dispersion term, spin–orbit coupling, temperature or zero-point expansion of the lattice.", "lab_check": "For modes of heavier atoms, r²SCAN passed a check against 45 measured lines in semiconductors, with none in an oxide. It found no mode for one. Its harmonic values of the rest were 2.0% off on average and 9% at worst, and its changes between defects in one host were 8% off, with the right sign in 269 of the 270 that were over 3%. HSE06 was about 2% off, and PBEsol and RPBE 3 to 4% too low. Over both H and heavier atoms, 45 isotope shifts were 4.6% off. Most of the measured lines were read in abstracts, reviews and tables, and no mode in a gap of the host's bands was among them.", "known_error": "In 95 defects in oxides, nitrides and other crystals with wide gaps, a cell of about twice this size changed local modes by 0.5% on average and 2.6% at most, but for one that relaxed otherwise. A 2×2×2 k-mesh changed those of about 120 defects by 0.2% on average and 3% at most. Harder PAW files at 950 eV changed 115 defects' modes by 0.5% on average and 7% at most. Moving every atom changed three defects' by at most 0.2%. A mode near a band's edge can count as local in one cell and not in another, and one can be missed if it's weakly localised, above all in a gap, or if it lies mostly on a displaced neighbour. Under 1,000 cm⁻¹ HSE06's values, which come from its forces, are now and then rough. ", "definitions": "A local mode here lies outside the perfect crystal's phonon bands (over 1% above their top, or in a gap and 2.5% clear of them), and has at least 30% of its kinetic energy on the light atoms and their neighbours. The defect's other atoms may have modes of their own, which are given apart, and only where they were calculated and lie over 2% above the bands. The point group is that of the atoms within about 3 Å of the defect, to 0.05 Å. Modes that it makes degenerate are given as one, at their mean, since the cell's shape and its k-points can split them, and can lower the point group too. Wavenumbers are harmonic unless they're called anharmonic, and are for each element's commonest isotope. Whether a mode shows in infrared absorption or Raman scattering isn't calculated. A light atom's force constants and own wavenumbers are with every other atom held, along its three principal axes, and aren't lines of a spectrum. Its quartiles are those of the wavenumbers among which its kinetic energy along that axis is shared once all atoms move. Inside the host's bands these are rough, since they rest mostly on the perfect crystal's force constants, and are no sharp lines. A small v is a vacancy.", "structure_in_r²SCAN": {"shape": "One Al lies on a 4-fold site of Si, with 4 O at 1.71 to 1.84 Å. One C lies 0.74 Å from a 4-fold site of Si, with 3 O at 1.24 to 1.31 Å. Those two atoms are 3.02 Å apart.", "point_group": "C1", "atoms_Å": {"C#1": "0.000 0.000 0.000", "O#2": "0.320 -0.838 0.859", "O#3": "0.657 0.107 -1.121", "O#4": "-0.989 0.831 0.192", "Al#5": "1.040 -2.419 1.470", "O#6": "-1.617 -1.677 -0.999"}, "largest_force_left_eV/Å": 0.005}, "electrons_in_r²SCAN": {"net_spin_μB": 1, "moments_in_the_atoms'_spheres_μB": {"O#6": 0.75}, "least_gap_within_one_spin_at_the_k_point_eV": 1.31, "energies_of_other_net_spins_above_it_unrelaxed_eV": {"3 μB": 5.88}}, "top_of_the_host's_phonon_bands_in_r²SCAN": "1226 cm⁻¹, from the force constants of a perfect cell of 144 sites. Those lack the long-range field of the longest longitudinal optical waves, which may lie higher, or in a gap. Without that field a gap among the optical bands can also close, and a mode in it then isn't listed.", "local_modes": [{"r²SCAN_wavenumber_cm⁻¹": 1635, "degeneracy": 1, "lies": "33% above the host's phonon bands", "motion": "It mainly stretches O#2–C#1.", "shares_of_its_kinetic_energy": {"C#1": 0.67, "O#2": 0.3}, "moves_for_a_longest_of_1": {"C#1": "-0.23 0.70 -0.68", "O#2": "0.16 -0.41 0.38", "O#3": "-0.04 -0.04 0.10", "O#4": "0.06 -0.07 0.02"}, "changes_of_bonds_with_those_moves": {"C#1–O#2": 1.58, "C#1–O#3": -0.63, "C#1–O#4": -0.61}, "direction_of_C#1's_move": "47° from the c axis", "isotopes_in_r²SCAN": [{"change": "¹³C in place of ¹²C at C#1", "wavenumber_cm⁻¹": 1593, "shift_cm⁻¹": -42.2}, {"change": "¹⁸O in place of ¹⁶O at O#2", "wavenumber_cm⁻¹": 1609, "shift_cm⁻¹": -26.4}], "by_method_cm⁻¹": {"r²SCAN": 1635, "HSE06": 1685, "PBEsol": 1611, "RPBE": 1591}, "methods'_range_as_%_of_their_mean": 5.8}, {"r²SCAN_wavenumber_cm⁻¹": 1403, "degeneracy": 1, "lies": "14% above the host's phonon bands", "shares_of_its_kinetic_energy": {"C#1": 0.66, "O#4": 0.13, "O#3": 0.13}, "moves_for_a_longest_of_1": {"C#1": "-0.72 0.34 0.61", "O#2": "0.05 -0.04 -0.02", "O#3": "0.20 0.02 -0.32", "O#4": "0.28 -0.24 -0.12"}, "changes_of_bonds_with_those_moves": {"C#1–O#3": 1.24, "C#1–O#4": -1.23}, "direction_of_C#1's_move": "53° from the c axis", "isotopes_in_r²SCAN": [{"change": "¹³C in place of ¹²C at C#1", "wavenumber_cm⁻¹": 1367, "shift_cm⁻¹": -35.4}], "by_method_cm⁻¹": {"r²SCAN": 1403, "HSE06": 1448, "PBEsol": 1390, "RPBE": 1354}, "methods'_range_as_%_of_their_mean": 6.8}], "light_atoms_in_r²SCAN": [{"atom": "C#1", "neighbours_Å": {"O#2": 1.242, "O#3": 1.304, "O#4": 1.306}, "principal_axes": [{"axis": "-0.21 0.69 -0.69", "force_constant_eV/Å²": 84.6, "own_wavenumber_cm⁻¹": 1384, "quartiles_cm⁻¹": [790, 1630, 1630]}, {"axis": "0.72 -0.36 -0.59", "force_constant_eV/Å²": 63.8, "own_wavenumber_cm⁻¹": 1202, "quartiles_cm⁻¹": [850, 1400, 1400]}, {"axis": "-0.66 -0.62 -0.42", "force_constant_eV/Å²": 21.2, "own_wavenumber_cm⁻¹": 692, "quartiles_cm⁻¹": [630, 750, 810]}]}], "bonds_by_method_Å": {"C#1–O#2": {"r²SCAN": 1.242, "HSE06": 1.236, "PBEsol": 1.248, "RPBE": 1.252}}, "host_crystal": {"primitive_cell_Å": ["4.9192 0.0000 0.0000", "-2.4596 4.2602 0.0000", "0.0000 0.0000 5.4160"], "supercell_matrices": {"72 sites": [[-1, -2, -1], [1, 2, -1], [2, 0, -1]]}}, "run_times": ["r²SCAN relaxation, force constants and local modes, in VASP, in the small cell (72 atoms): 5,060 s on 16 vCPUs (AMD EPYC).", "HSE06 relaxation and displacements, in VASP, in the small cell (72 atoms): 5,822 s on 32 vCPUs (AMD EPYC).", "PBEsol relaxation and displacements, in VASP, in the small cell (72 atoms): 1,404 s on 16 vCPUs (AMD EPYC).", "RPBE relaxation and displacements, in VASP, in the small cell (72 atoms): 2,120 s on 16 vCPUs (AMD EPYC).", "r²SCAN single point at another spin, in VASP, in the small cell (72 atoms): 230 s on 16 vCPUs (AMD EPYC)."]}